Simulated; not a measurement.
{"film": "amorphous In–W–Zn oxide (In:W:Zn = 3:1:2)", "defect": "an oxygen vacancy", "series": "Oxygen vacancies in amorphous In–W–Zn oxide (In:W:Zn = 3:1:2), from site to site", "method": "Plane-wave PAW DFT in our DFT code, at the one k-point (¼, ¼, ¼) and at the film's own fixed lattice. r²SCAN found the structures, with the middle of a smooth cutoff at 330 eV in the searches and then at 540 eV. HSE06, DD-PBE0 and HISS are single points at those structures, at 510 eV. DD-PBE0 has 1/ε∞ = 0.254 of exact exchange, by the film's calculated ε∞, and HISS is a double range-separated hybrid. An even number of electrons was relaxed without spin, and then tested for a lower magnetic state in r²SCAN, but in the hybrids' single points only at saddles with a narrow gap, and where W has about a fifth or more of r²SCAN's highest filled level. \"HSE06, relaxed\" is no single point, but has each structure converged again in HSE06. At each charge DFT relaxed starting structures about the site, and for a full shell that stayed there a learned potential proposed more. The lowest form at the site was taken, which needn't be the lowest in the cell. Where hops were searched, it then settled, step by step, into any lower minimum that it reaches with its electrons kept, either over less than 0.2 eV or, if that minimum is no hop away, by a way no higher than its lowest hop. Values are for the settled form unless they say otherwise. No search was made for single electrons on one or two W ions, which r²SCAN may not hold. A vacancy lies at that O site of the perfect film which is left over when all O are matched to those by the least movement, so it can move while trapped electrons stay on some of the same metals. An ionised one often settles at another site, and its main level then includes that move. Annealing, which wasn't done, would let an ionised one find lower sites and the glass close up further about it, and so raise its levels. Where no other start held two electrons, some moved metals or an O by 1 to 3 Å to make room for them, and how fast such a form arises is unknown. A hop moves an O or H by over 1.5 Å to another site, or changes what an H is bonded to. It keeps any trapped electrons at every minimum and saddle on its way, and in r²SCAN has a barrier back of at least 0.15 eV. Its barrier is r²SCAN's highest saddle over the start, with no zero-point energy or correction for images. Where it has several, those within 0.1 eV of that one were tested too, and some lower ones, as where its prefactor is large. Its rate adds the waiting time over any of them that lengthens the wait by a quarter or more in some method. An untested one may still be the slowest. A rate is along that one way, and counts no time in any minimum but the start. A hop's end may fall further. A single hop may be undone, so these aren't the activation energies of diffusion. Climbing-image nudged elastic bands (NEBs) ran towards the likeliest neighbouring minima. A saddle was sought at each hump, and any that converged was relaxed down both sides, until saddles, or NEBs with no hump, joined the two ends, or a few rounds had run. The lowest hops found are given, with each sort of end in turn. Rates are from harmonic transition-state theory with quantum modes and no thermal expansion, times Skodje and Truhlar's tunnelling factor for a parabolic barrier. A prefactor is one saddle's rate divided by exp(−barrier/kT), so it includes the zero-point energy, which the barrier leaves out. Every method's rate has r²SCAN's prefactor, in which any other mode within 15 cm⁻¹ of zero counts as 15. The modes are the whole cell's, at the lower cutoff. Structures and charges are r²SCAN's. A metal counts as bonded to O and to H within 2.65 and 2.45 Å for In, 2.55 and 2.25 Å for W and 2.5 and 2.25 Å for Zn. A bond to O is broken or made if it passes that by 0.15 Å on both sides. Coordinates are in Å from the O, the vacant site, the H or the middle of two H.", "film's_making": "The film is modelled by 6 cubic and periodic cells of 155 atoms, with no surface and no hydrogen of their own. They're fully oxidised (In at +3, W at +6, Zn at +2), so no cation dopes them, and they have no carriers. A learned potential cooled each from a melt, at 30 K/ps from 1,900 to 700 K, at no pressure. Its cations began mixed at random, and cells so small can't show whether they would separate. r²SCAN relaxed the cells to zero pressure, though a cube keeps a shear stress, mostly of 1 to 2 GPa, and aged them: it put a vacancy (neutral, and +2) or a proton at each O, or a hydride beside each metal atom, relaxed, undid that and relaxed again, and kept forms that were over 0.04 eV lower with no O–O or metal–metal bond. A wider search can still find lower ones. A sputtered or ALD film isn't made so, and its structure may differ.", "known_errors": "A random sample of defects was repeated, across some tens of amorphous oxides of In or Sn with various other cations. At the same structures, 55 r²SCAN barriers differed in VASP by 0.04 eV (root mean square; 5% of their mean). Against the RPA at the same structures, 227 barriers differed by 14% of their mean in r²SCAN, 8% in HSE06, 7% in DD-PBE0 and 18% in HISS (root mean squares). On average r²SCAN's were 7% lower, and HISS's 7% higher. The following tests are of the same methods in amorphous In–Ga–Zn oxides, and not in this film. At 34 sites r²SCAN's search was repeated with twice the effort and another seed. Of their 50 lowest barriers, 37 stayed within 0.05 eV. The rest moved by a median of 24%, and three several-fold, mostly as the defect began in another form. At the full cutoff and with opposite finite differences, 12 hops' r²SCAN prefactors moved by 0.08 of a decade (root mean square; 20%), but the harmonic approximation itself wasn't tested. Converged again in cells eight times as large, in r²SCAN at the lower cutoff, 61 barriers moved by 0.10 eV (root mean square; 12% of their mean), and most where the defect rearranges the film widely. Nine more had saddles whose filled level lay over r²SCAN's conduction edge or within 0.3 eV of it, and at least four of those ionised. Even with their electrons kept at the defect, the nine fell by 25% on average (17% in HSE06 at those structures), and two by over 75%. ", "lab_check": "Nothing that this method gives for defects in this film has been checked against measurements. Against six measured amorphous oxides with Sn or Mg, HSE06's gaps were on average 31% too narrow, and HISS's and DD-PBE0's 12 and 15% off (root mean squares). What follows is of the same method in oxides of In, Ga and Zn alone. We found no measured barrier or rate that is known to be this defect's, so these values are unchecked. Models of films' anneals and transistors' drift that were built on like calculations have missed their tests against measurements.", "cell": {"atoms": "In30 W10 Zn20 O95", "side_Å": 12.83, "film's_density_g/cm³": 6.67}, "site": "cell 1, site 86 (In3), an O that was chosen at random, apart from its cell's others", "charges": [{"charge": "+2", "start": {"vacant_O_site_in_the_perfect_film": {"its_metals_(and_how_many_O_each_has)": "In at 2.05 Å (5 O), In at 2.06 Å (6 O), In at 2.10 Å (6 O)", "Bader_charge_e": -1.27, "electron's_potential_energy_over_the_mean_at_O_eV": 0.66}}, "search": "11 relaxations at neighbouring places, 18 NEBs and 21 saddles", "hops": [{"hop": "the vacancy moves", "saddles_on_the_way": 1, "film's_change": {"furthest_move": "O by 2.57 Å", "move_over_0.5_Å": "3 O and 1 In", "bonds_broken": "3 In–O, 1 W–O and 1 Zn–O", "bonds_made": "3 In–O"}, "saddle": {"its_unstable_mode_moves_most": "O", "moving_O's_metals": "In at 2.09 Å (5 O), Zn at 2.24 Å (6 O), In at 2.30 Å (5 O)", "atoms_within_3.5_Å_of_the_moving_O_xyz": "O 0.00 0.00 0.00; In 1.47 1.49 0.06; Zn 1.41 -1.20 -1.26; In -2.25 0.26 -0.36; O 1.21 -2.44 0.46; In -0.67 1.38 2.42; O -0.06 2.76 0.80; Zn -0.52 -2.82 -0.40; O -1.59 1.86 -1.63; O -2.23 -1.83 -0.71; O 2.95 0.04 -0.53; O 0.88 2.17 -1.89; O -2.48 0.92 1.62; W -0.37 1.16 -2.97; O 0.95 -0.03 -3.23; O -0.12 -2.49 -2.32; O 1.48 1.50 2.74", "imaginary_wavenumber_cm⁻¹": 126}, "end": {"metals_about_the_emptied_site": "In2W"}, "end_over_the_start_eV": {"r²SCAN": -1.41, "HSE06": -1.46, "DD-PBE0": -1.47, "HISS": -1.59, "HSE06, relaxed": -1.44}, "barrier_eV": {"r²SCAN": 0.4, "HSE06": 0.47, "DD-PBE0": 0.47, "HISS": 0.57, "HSE06, relaxed": 0.49}, "barrier's_range_across_methods": {"eV": 0.17, "percent_of_their_mean": 35}, "zero-point_change_eV": -0.02, "rates": {"100 °C": {"prefactor_THz": 11.0, "log10_of_the_rate_per_second": {"r²SCAN": 7.6, "HSE06": 6.7, "DD-PBE0": 6.7, "HISS": 5.4, "HSE06, relaxed": 6.5}, "range_in_decades": 2.3}, "250 °C": {"prefactor_THz": 11.0, "log10_of_the_rate_per_second": {"r²SCAN": 9.2, "HSE06": 8.5, "DD-PBE0": 8.5, "HISS": 7.5, "HSE06, relaxed": 8.3}, "range_in_decades": 1.6}, "400 °C": {"prefactor_THz": 11.0, "log10_of_the_rate_per_second": {"r²SCAN": 10.0, "HSE06": 9.5, "DD-PBE0": 9.5, "HISS": 8.8, "HSE06, relaxed": 9.4}, "range_in_decades": 1.3}}}, {"hop": "the vacancy moves", "saddles_on_the_way": 5, "film's_change": {"furthest_move": "O by 3.12 Å", "move_over_0.5_Å": "2 O, 1 Zn and 1 In", "bonds_broken": "2 In–O and 1 Zn–O", "bonds_made": "4 In–O and 1 Zn–O"}, "saddle": {"its_unstable_mode_moves_most": "O", "moving_O's_metals": "In at 2.00 Å (5 O), In at 2.05 Å (5 O)", "atoms_within_3.5_Å_of_the_moving_O_xyz": "O 0.00 0.00 0.00; In 0.23 -1.66 -1.10; In -1.25 1.51 -0.59; O 0.41 2.62 0.31; O -2.59 0.47 0.83; In -0.49 -1.54 2.27; O -1.02 -2.59 0.30; O 2.36 -1.51 -1.36; O -1.03 0.43 2.93", "imaginary_wavenumber_cm⁻¹": 58}, "end": {"metals_about_the_emptied_site": "In2Zn"}, "end_over_the_start_eV": {"r²SCAN": -0.5, "HSE06": -0.56, "DD-PBE0": -0.57, "HISS": -0.71, "HSE06, relaxed": -0.54}, "barrier_eV": {"r²SCAN": 0.91, "HSE06": 0.85, "DD-PBE0": 0.86, "HISS": 0.79, "HSE06, relaxed": 0.86}, "barrier's_range_across_methods": {"eV": 0.12, "percent_of_their_mean": 14}, "zero-point_change_eV": 0.03, "other_saddles_that_slow_it": [{"over_r²SCAN's_highest_eV": {"r²SCAN": -0.02, "HSE06": -0.02, "DD-PBE0": -0.02, "HISS": -0.01}, "imaginary_wavenumber_cm⁻¹": 51, "zero-point_change_eV": 0.02, "prefactor_THz": {"100 °C": 2.3, "250 °C": 2.6, "400 °C": 2.8}}, {"over_r²SCAN's_highest_eV": {"r²SCAN": -0.04, "HSE06": -0.13, "DD-PBE0": -0.13, "HISS": -0.18}, "imaginary_wavenumber_cm⁻¹": 67, "zero-point_change_eV": 0.05, "prefactor_THz": {"100 °C": 0.82, "250 °C": 1.1, "400 °C": 1.2}}, {"over_r²SCAN's_highest_eV": {"r²SCAN": -0.2, "HSE06": -0.31, "DD-PBE0": -0.31, "HISS": -0.42}, "imaginary_wavenumber_cm⁻¹": 31, "zero-point_change_eV": 0.07, "prefactor_THz": {"100 °C": 0.095, "250 °C": 0.13, "400 °C": 0.16}}], "rates": {"100 °C": {"prefactor_THz": 1.9, "log10_of_the_rate_per_second": {"r²SCAN": -0.3, "HSE06": 0.6, "DD-PBE0": 0.5, "HISS": 1.4, "HSE06, relaxed": 0.5}, "range_in_decades": 1.7}, "250 °C": {"prefactor_THz": 2.2, "log10_of_the_rate_per_second": {"r²SCAN": 3.2, "HSE06": 3.9, "DD-PBE0": 3.9, "HISS": 4.5, "HSE06, relaxed": 3.9}, "range_in_decades": 1.3}, "400 °C": {"prefactor_THz": 2.4, "log10_of_the_rate_per_second": {"r²SCAN": 5.1, "HSE06": 5.7, "DD-PBE0": 5.7, "HISS": 6.2, "HSE06, relaxed": 5.7}, "range_in_decades": 1.1}}, "notes": ["Its rates count the other saddles given too, while the barrier and the prefactor beside them are those of r²SCAN's highest alone. A height over it is from single points at both saddles, as the search left them, with spin tested only at a narrow gap. Relaxed HSE06 takes HSE06's."]}, {"hop": "the vacancy moves", "saddles_on_the_way": 2, "film's_change": {"furthest_move": "O by 2.87 Å", "move_over_0.5_Å": "2 O and 1 Zn", "bonds_broken": "1 In–O, 1 W–O and 2 Zn–O", "bonds_made": "2 In–O and 1 Zn–O"}, "saddle": {"its_unstable_mode_moves_most": "O", "moving_O's_metals": "In at 2.02 Å (5 O), In at 2.09 Å (5 O)", "atoms_within_3.5_Å_of_the_moving_O_xyz": "O 0.00 0.00 0.00; In -0.44 1.29 -1.49; In -0.41 -1.80 0.99; Zn 2.31 -1.14 -0.60; In -2.24 1.22 1.22; O -0.48 1.72 2.24; O -0.79 -2.57 -1.02; O 1.59 -2.47 0.67; O -1.61 2.54 -0.31; O -1.85 0.00 -2.49; O 3.12 0.15 0.58; O 1.64 2.15 -1.69; Zn -0.68 -1.53 -2.73; O 0.07 -1.16 2.98", "imaginary_wavenumber_cm⁻¹": 192}, "end": {"metals_about_the_emptied_site": "InWZn2"}, "end_over_the_start_eV": {"r²SCAN": 0.24, "HSE06": 0.22, "DD-PBE0": 0.22, "HISS": 0.22, "HSE06, relaxed": 0.22}, "barrier_eV": {"r²SCAN": 0.91, "HSE06": 0.96, "DD-PBE0": 0.97, "HISS": 1.09, "HSE06, relaxed": 0.97}, "barrier's_range_across_methods": {"eV": 0.18, "percent_of_their_mean": 18}, "zero-point_change_eV": -0.02, "rates": {"100 °C": {"prefactor_THz": 18.0, "log10_of_the_rate_per_second": {"r²SCAN": 1.0, "HSE06": 0.3, "DD-PBE0": 0.2, "HISS": -1.5, "HSE06, relaxed": 0.2}, "range_in_decades": 2.4}, "250 °C": {"prefactor_THz": 19.0, "log10_of_the_rate_per_second": {"r²SCAN": 4.5, "HSE06": 4.0, "DD-PBE0": 4.0, "HISS": 2.8, "HSE06, relaxed": 3.9}, "range_in_decades": 1.7}, "400 °C": {"prefactor_THz": 19.0, "log10_of_the_rate_per_second": {"r²SCAN": 6.5, "HSE06": 6.1, "DD-PBE0": 6.0, "HISS": 5.1, "HSE06, relaxed": 6.0}, "range_in_decades": 1.3}}}], "notes": ["The search also has a saddle that r²SCAN converged from a structure to which HSE06 had carried a higher one."]}, {"charge": "0", "start": {"vacant_O_site_in_the_perfect_film": {"its_metals_(and_how_many_O_each_has)": "In at 2.05 Å (5 O), In at 2.06 Å (6 O), In at 2.10 Å (6 O)", "Bader_charge_e": -1.27, "electron's_potential_energy_over_the_mean_at_O_eV": 0.66}, "trapped_electrons": {"of_the_highest_filled_level": "In with 4 O has 21% (and gains 0.74 e), In with 4 O has 12% (and gains 0.43 e)", "closest_of_those_metals": "In–In at 2.79 Å, against 3.59 in the perfect film"}}, "search": "12 relaxations at neighbouring places, 13 NEBs and 13 saddles", "hops": [{"hop": "the vacancy moves", "saddles_on_the_way": 1, "film's_change": {"furthest_move": "O by 2.55 Å", "move_over_0.5_Å": "7 O and 2 In", "bonds_broken": "1 In–O, 1 W–O and 1 Zn–O", "bonds_made": "5 In–O and 2 Zn–O"}, "saddle": {"its_unstable_mode_moves_most": "O", "moving_O's_metals": "In at 2.10 Å (6 O), In at 2.19 Å (3 O), In at 2.48 Å (5 O), In at 2.63 Å (5 O)", "atoms_within_3.5_Å_of_the_moving_O_xyz": "O 0.00 0.00 0.00; In 1.44 1.46 -0.44; In -0.59 0.86 1.93; In -2.33 0.13 -0.85; In 1.14 -1.73 1.61; O 1.14 -2.42 -0.45; O -0.11 2.85 0.06; Zn 1.54 -1.31 -2.08; O -2.57 0.85 1.08; O 1.81 1.70 1.87; O 2.87 0.01 -1.25; O -1.59 1.54 -2.24; O -2.20 -1.87 -1.47; O 0.83 2.07 -2.46; Zn -0.51 -3.07 -1.36", "imaginary_wavenumber_cm⁻¹": 127}, "end": {"trapped_electrons": {"of_the_highest_filled_level": "In with 4 O has 35% (and gains 0.92 e), W with 5 O has 6% (and gains 0.07 e)", "closest_of_those_metals": "In–W at 3.07 Å, against 3.49 in the perfect film"}, "metals_about_the_emptied_site": "In2WZn"}, "end_over_the_start_eV": {"r²SCAN": 0.91, "HSE06": 0.9, "DD-PBE0": 0.91, "HISS": 0.87, "HSE06, relaxed": 0.87}, "barrier_eV": {"r²SCAN": 1.43, "HSE06": 1.57, "DD-PBE0": 1.59, "HISS": 1.81, "HSE06, relaxed": 1.54}, "barrier's_range_across_methods": {"eV": 0.38, "percent_of_their_mean": 24}, "zero-point_change_eV": -0.01, "rates": {"100 °C": {"prefactor_THz": 7.7, "log10_of_the_rate_per_second": {"r²SCAN": -6.4, "HSE06": -8.3, "DD-PBE0": -8.6, "HISS": -11.5, "HSE06, relaxed": -7.9}, "range_in_decades": 5.1}, "250 °C": {"prefactor_THz": 8.0, "log10_of_the_rate_per_second": {"r²SCAN": -0.9, "HSE06": -2.2, "DD-PBE0": -2.4, "HISS": -4.5, "HSE06, relaxed": -2.0}, "range_in_decades": 3.6}, "400 °C": {"prefactor_THz": 8.2, "log10_of_the_rate_per_second": {"r²SCAN": 2.2, "HSE06": 1.2, "DD-PBE0": 1.0, "HISS": -0.6, "HSE06, relaxed": 1.4}, "range_in_decades": 2.8}}}], "notes": ["The search went on past any minimum in which its electrons stayed on the same two metals, or in the same lone pair of a Sn, Sb or Ge, and counted that as its own site."]}], "note_on_the_runs": "A run of rough relaxations has up to four, with the time of all and the steps of the longest.", "run_times": ["rough r²SCAN relaxations of a search, in our DFT code, 6 runs (154 atoms): 470 to 1,702 s each on 4 vCPUs (AMD EPYC, Intel Xeon).", "rough r²SCAN bands, with their saddles and descents, in our DFT code, 31 runs (154 atoms): 238 to 3,232 s each on 4 vCPUs (AMD EPYC, Intel Xeon).", "r²SCAN saddle search and single point, in our DFT code, 5 runs (154 atoms): 373 to 589 s each on 8 vCPUs (AMD EPYC, Intel Xeon).", "HSE06 saddle search and single point, in our DFT code, 2 runs (154 atoms): 776 to 2,610 s each on 16 vCPUs (AMD EPYC).", "a rough r²SCAN saddle and its descents, in our DFT code (154 atoms): 437 s on 4 vCPUs (AMD EPYC).", "single points in HSE06, DD-PBE0, HISS, with the search for lower states, in our DFT code, 3 runs (154 atoms): 761 to 1,027 s each on 16 vCPUs (AMD EPYC, Intel Xeon).", "r²SCAN relaxation and single point, in our DFT code, 4 runs (154 atoms): 225 to 660 s each on 8 vCPUs (AMD EPYC, Intel Xeon).", "single points in HSE06, DD-PBE0, HISS, with the search for lower states, in our DFT code, 5 runs (154 atoms): 42 to 119 s each on one H100.", "HSE06 relaxation and single point, in our DFT code, 2 runs (154 atoms): 24 to 46 s each on one H100.", "the whole cell's rough r²SCAN force constants, by finite differences, in our DFT code, 8 runs (154 atoms): 145 to 188 s each on one H100.", "the whole cell's rough r²SCAN force constants, by finite differences, in our DFT code (154 atoms): 3,000 s on 16 vCPUs (AMD EPYC).", "HSE06 saddle search and single point, in our DFT code, 3 runs (154 atoms): 37 to 60 s each on one H100.", "HSE06 relaxation and single point, in our DFT code, 2 runs (154 atoms): 386 to 629 s each on 16 vCPUs (AMD EPYC, Intel Xeon).", "single points in r²SCAN, HSE06, DD-PBE0, HISS, with the search for lower states, in our DFT code, 4 runs (154 atoms): 45 to 46 s each on one H100."]}